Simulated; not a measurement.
{"material": "Pm-3m TaIr₃(100) on I4/mmm Ba₂ZrO₄(001)", "family": "metals on semiconductors and insulators", "design": {"substrate": "Ba2ZrO4", "film": "TaIr3", "fit": 1}, "method": "One abrupt interface between two stoichiometric slabs in vacuum, at 0 K, with the film strained to the substrate. Indices are on the axes of each space group's standard setting. Each crystal was relaxed beforehand in r²SCAN+rVV10 in VASP. The learned potential PET-MAD ranked its faces and endings, and with D3 chose the arrangement, and but for magnetic metals and some other magnets set the film's thinning and inner displacements and each slab's far face, which DFT holds as they are. r²SCAN+rVV10 in our DFT code (PAW, 480 eV, dipole correction) relaxed up to 6 Å on each side of the interface, and the same atoms of each slab alone, for up to three pairs of endings. The values are those of the pair with the highest work of separation less the cost of its two cuts, which is the potential's less what the bare slabs gain in DFT. Band edges are those of the unstrained bulk crystals in HSE06, plus any spin–orbit shift from r²SCAN in VASP, lined up by the atoms' potentials in each slab's middle, and followed to the interface along any field there.", "check_against_measurements": {"summary": "The barriers were compared with published measurements on 249 pairs, whatever face was measured and with a pair's two barriers related by its measured gap, and were 0.45 eV off for electrons and 0.53 for holes (root mean square), with the largest misses on wide gaps. Their differences between two substrates under one metal beat predicting none, though for electrons only narrowly without the gaps of over 5 eV, but those between two metals on one substrate didn't: they were 0.44 eV off against 0.38, though 70% of those measured at 0.2 eV or more had the right sign. The works were compared with those of 62 pairs, mostly from liquid drops on ceramics or glass and then raised by 28% (the median by which the solid metals' calculated surface energies exceed their liquids' measured surface tensions), and were 0.76 J/m² too high on average, most of all on nitrides, SiC and diamond, and their differences were worse than predicting none (1.04 against 0.54 J/m²). The dipole is unchecked. Where two metals' barriers were calculated to differ by 0.65 eV or more, the measured difference was typically a third of that, so a ranking of metals is the calculation's, and may not hold in real contacts. The 25 electron barriers that were calculated at 0.6 eV or less, with 1.5 eV or more for holes, were 0.5 eV too low on average. About a fifth of the library was added after this comparison: most of its magnets, ordered alloys and semimetals, every crystal of over 24 atoms, and those with Pr, Nd or a noble gas. Eleven electron barriers with those metals, seven of them Cr's, were then 0.77 eV off, or 0.43 without Cr on BN, which was 2.2 eV too low. Three more were stopped unfinished.", "properties": {"electron barrier": {"bar": "missed, with an error in a change of substrate of 0.63 eV, against a bar of 0.40 and 1.31 for predicting no change", "least_change_taken_as_resolved": "0.65 eV"}, "hole barrier": {"bar": "missed, with an error in a change of substrate of 0.80 eV, against a bar of 0.40 and 1.71 for predicting no change", "least_change_taken_as_resolved": "0.8 eV"}}, "failed": {"a barrier's change between two metals on one substrate": "an error of 0.44 eV, against a bar of 0.40 and 0.38 for predicting no change", "work of separation": "an error in a change of 1.04 J/m², against a bar of 0.45 and 0.54 for predicting no change"}}, "known_limit": "Against measurements of liquid metals on crystals with a gap, this method's works of separation did worse than predicting no change. They are those of ideal, clean faces, and can be many times the measured ones, above all on diamond, SiC and nitrides. Our DFT code often warns that a k-mesh, which is shifted off Γ, lacks the crystal's symmetry. For 107 bulk crystals with that warning, the HSE06 gaps were within 0.1 eV of VASP's. Its effect on the slabs is untested.", "warnings": ["Nothing tests how far the two crystals would react in time, or whether this interface could be grown. Other faces, endings or oxygen contents can give very different values."], "caution": "Some of these results are doubtful; see the notes after them.", "substrate": {"formula": "Ba2ZrO4", "space_group": "I4/mmm", "lattice_lengths_A": [4.182, 4.182, 13.431], "face": "(001)", "cells_in_the_ending": 1, "outer_planes_before_relaxing": "BaO, ZrO₂ at 2.1 Å", "on_the_relaxed_bare_face": "each element's outermost atom lies at a depth of 0.0 Å for O, 0.1 Å for Ba and 2.1 Å for Zr", "hse06_gap_eV": 4.61, "r2scan_rvv10_gap_without_spin_orbit_coupling_eV": 3.61, "spin_orbit_coupling_included": true, "bare_ionisation_energy_eV": 4.72, "bare_electron_affinity_eV": 0.11}, "film": {"formula": "TaIr3", "space_group": "Pm-3m", "lattice_lengths_A": [3.886, 3.886, 3.886], "face": "(100)", "cells_in_the_ending": 1, "outer_planes_before_relaxing": "TaIr, Ir₂ at 1.9 Å", "on_the_relaxed_bare_face": "each element's outermost atom lies at a depth of 0.0 Å for Ta and 0.1 Å for Ir", "note": "The lattice lengths are the unstrained crystal's, and the bare levels the strained film's.", "bare_work_function_eV": 5.19}, "fit": "5 cells of TaIr₃(100) on 4 of Ba₂ZrO₄(001), with [02-1] along [010], in 69.9 Å² and 144 atoms; the film is strained by −3.8% and −3.8% in the plane and +2.7% along its normal", "values": {"electron_barrier_eV": 0.26, "hole_barrier_eV": 4.35, "work_of_separation_J_per_m2": 1.56, "shortest_distance_across_A": 2.03, "interface_dipole_eV": 4.82}, "standard_errors": {"electron_barrier_eV": 0.2, "hole_barrier_eV": 0.2, "interface_dipole_eV": 0.2}, "definitions": {"electron_barrier_eV": "The substrate's conduction edge less the Fermi level.", "hole_barrier_eV": "The Fermi level less the substrate's valence edge.", "work_of_separation_J_per_m2": "The energy to part the interface into two relaxed slabs, with the film still strained.", "shortest_distance_across_A": "The shortest distance between an atom of the substrate and one of the film.", "interface_dipole_eV": "How far joining raises the film's levels against the substrate's, from where a common vacuum level puts them.", "standard_errors": "Rough allowances for tied endings, a field in a slab, charge in r²SCAN's bands or a semimetal's gap on the k-mesh. They aren't statistical, and leave out the method's own error."}, "search": ["the learned potential PET-MAD, with D3's dispersion, relaxed 32 placings of 2 pairs of endings, and has a work of separation of 1.86 J/m² for this one", "Ba₂ZrO₄ ends, before relaxing and in one cell of its face, in BaO, ZrO₂ at 2.1 Å", "TaIr₃ ends, before relaxing and in one cell of its face, in TaIr, Ir₂ at 1.9 Å"], "other_endings": ["in the same DFT with TaIr₃ ending in Ir₂, TaIr at 1.9 Å, which ranks 0.43 J/m² behind: electron barrier 1.77 eV, hole barrier 2.84 eV, dipole +3.15 eV and work of separation 1.13 J/m², with a bare work function of 5.02 eV for TaIr₃ and Ir–O nearest across (its joined cell's furthest atom, of Ir, moved 0.71 Å)"], "bonding": "shortest distance across 2.03 Å (Ta–O, the film's atom first); contacts within 1.17 times their covalent radii and 0.7 Å of both atoms' shortest: Ta–O 5.7 per nm² at 2.03 Å, Ta–Ba 1.4 per nm² at 3.06 Å, Ir–Ba 7.1 per nm² at 3.11–3.26 Å", "structure": {"cell_A": [[8.363, 0.0, 0.0], [0.0, 8.363, 0.0], [0.0, 0.0, 44.8]], "symbols": "O Ba Zr O O Ba O O Ba Zr O O Ba O O Ba Zr O O Ba O O Ba Zr O O Ba O O Ba Zr O O Ba O O Ba Zr O O Ba O O Ba Zr O O Ba O O Ba Zr O O Ba O O Ba Zr O O Ba O O Ba Zr O O Ba O O Ba Zr O O Ba O O Ba Zr O O Ba O Ir Ir Ta Ir Ir Ir Ta Ir Ir Ir Ta Ir Ir Ir Ta Ir Ir Ir Ta Ir Ir Ir Ta Ir Ir Ir Ta Ir Ir Ir Ta Ir Ir Ir Ta Ir Ir Ir Ta Ir Ir Ir Ta Ir Ir Ir Ta Ir Ir Ir Ta Ir Ir Ir Ta Ir Ir Ir Ta Ir", "substrate_atoms": 84, "positions_from_the_learned_potential_A": [[8.35, 0.0, 7.25], [2.09, 2.09, 7.37], [8.36, 0.0, 9.32], [2.09, 8.36, 9.32], [8.36, 2.09, 9.32], [2.09, 2.09, 11.32], [8.36, 0.01, 11.47], [2.09, 2.09, 13.93], [0.0, 0.0, 14.07], [2.09, 2.09, 16.05], [0.0, 2.09, 16.05], [2.09, 0.0, 16.05], [0.0, 0.0, 18.03], [2.09, 2.09, 18.17], [0.11, 8.33, 20.7], [2.09, 2.09, 20.74], [0.04, 0.01, 22.73], [2.13, 8.32, 22.9], [0.03, 2.12, 22.65], [2.09, 2.09, 24.71], [8.35, 0.36, 24.99], [8.35, 4.19, 7.25], [2.09, 6.28, 7.37], [8.36, 4.18, 9.32], [2.09, 4.18, 9.32], [8.36, 6.27, 9.32], [2.09, 6.27, 11.32], [8.36, 4.19, 11.47], [2.09, 6.27, 13.93], [0.0, 4.18, 14.07], [2.09, 6.27, 16.05], [0.0, 6.27, 16.05], [2.09, 4.18, 16.05], [0.0, 4.18, 18.03], [2.09, 6.27, 18.17], [0.03, 4.28, 20.7], [2.09, 6.27, 20.75], [8.34, 4.21, 22.74], [2.06, 4.21, 22.9], [0.04, 6.3, 22.9], [2.12, 6.27, 24.84], [8.01, 4.16, 24.98], [4.17, 0.0, 7.25], [6.28, 2.09, 7.37], [4.18, 0.0, 9.32], [6.27, 8.36, 9.32], [4.18, 2.09, 9.32], [6.27, 2.09, 11.32], [4.18, 0.01, 11.47], [6.27, 2.09, 13.93], [4.18, 0.0, 14.07], [6.27, 2.09, 16.05], [4.18, 2.09, 16.05], [6.27, 0.0, 16.05], [4.18, 0.0, 18.03], [6.27, 2.09, 18.17], [4.15, 8.25, 20.7], [6.28, 2.09, 20.73], [4.2, 8.33, 22.72], [6.31, 8.33, 22.65], [4.16, 2.05, 22.65], [6.27, 2.08, 24.51], [4.53, 0.01, 24.99], [4.17, 4.19, 7.25], [6.28, 6.28, 7.37], [4.18, 4.18, 9.32], [6.27, 4.18, 9.32], [4.18, 6.27, 9.32], [6.27, 6.27, 11.32], [4.18, 4.19, 11.47], [6.27, 6.27, 13.93], [4.18, 4.18, 14.07], [6.27, 6.27, 16.05], [4.18, 6.27, 16.05], [6.27, 4.18, 16.05], [4.18, 4.18, 18.03], [6.27, 6.27, 18.17], [4.07, 4.2, 20.7], [6.28, 6.27, 20.74], [4.15, 4.16, 22.73], [6.24, 4.2, 22.65], [4.15, 6.23, 22.89], [6.27, 6.26, 24.71], [4.2, 3.83, 24.98], [4.59, 1.26, 37.55], [2.08, 2.09, 37.55], [3.75, 2.93, 35.67], [2.92, 0.42, 35.64], [4.59, 1.26, 33.63], [2.08, 2.09, 33.63], [3.79, 2.92, 31.62], [2.9, 0.41, 31.66], [4.57, 1.29, 29.59], [2.08, 2.09, 29.81], [4.16, 3.59, 26.96], [2.53, 0.71, 27.68], [6.26, 6.27, 37.55], [3.75, 7.11, 37.55], [5.42, 7.95, 35.67], [4.59, 5.44, 35.64], [6.26, 6.28, 33.63], [3.75, 7.11, 33.63], [5.43, 7.98, 31.62], [4.58, 5.45, 31.66], [6.26, 6.28, 29.81], [3.74, 7.2, 29.64], [4.77, 8.34, 26.97], [4.89, 5.82, 27.68], [1.25, 7.95, 37.55], [7.1, 0.42, 37.55], [0.41, 1.26, 35.67], [7.93, 7.11, 35.64], [1.24, 7.95, 33.63], [7.1, 0.42, 33.63], [0.37, 1.26, 31.63], [7.94, 7.1, 31.66], [1.16, 7.94, 29.64], [7.06, 0.4, 29.59], [0.01, 0.58, 26.96], [7.62, 6.72, 27.67], [2.92, 4.6, 37.55], [0.41, 5.44, 37.55], [2.08, 6.27, 35.67], [1.24, 3.77, 35.64], [2.92, 4.6, 33.63], [0.41, 5.44, 33.63], [2.08, 6.28, 31.6], [1.25, 3.78, 31.66], [3.0, 4.61, 29.64], [0.42, 5.35, 29.64], [2.08, 6.27, 27.87], [1.64, 3.45, 27.67], [7.94, 2.93, 37.55], [5.43, 3.77, 37.55], [7.1, 4.6, 35.67], [6.26, 2.09, 35.64], [7.93, 2.93, 33.63], [5.42, 3.77, 33.63], [7.09, 4.57, 31.63], [6.26, 2.09, 31.61], [7.96, 2.89, 29.6], [5.46, 3.79, 29.6], [7.78, 4.19, 26.95], [6.27, 2.1, 27.64]], "relaxed_positions_A": [[8.35, 0.0, 7.25], [2.09, 2.09, 7.37], [8.36, 0.0, 9.32], [2.09, 8.36, 9.32], [8.36, 2.09, 9.32], [2.09, 2.09, 11.32], [8.36, 0.01, 11.47], [2.09, 2.09, 13.93], [0.0, 0.0, 14.07], [2.09, 2.09, 16.05], [0.0, 2.09, 16.05], [2.09, 0.0, 16.05], [0.0, 0.0, 18.03], [2.09, 2.09, 18.17], [0.08, 8.34, 20.67], [2.09, 2.09, 20.78], [0.02, 0.01, 22.74], [2.11, 8.33, 22.83], [0.03, 2.12, 22.64], [2.09, 2.09, 24.75], [8.32, 0.28, 24.94], [8.35, 4.19, 7.25], [2.09, 6.28, 7.37], [8.36, 4.18, 9.32], [2.09, 4.18, 9.32], [8.36, 6.27, 9.32], [2.09, 6.27, 11.32], [8.36, 4.19, 11.47], [2.09, 6.27, 13.93], [0.0, 4.18, 14.07], [2.09, 6.27, 16.05], [0.0, 6.27, 16.05], [2.09, 4.18, 16.05], [0.0, 4.18, 18.03], [2.09, 6.27, 18.17], [0.02, 4.26, 20.67], [2.09, 6.27, 20.79], [8.35, 4.21, 22.74], [2.07, 4.21, 22.83], [0.03, 6.29, 22.83], [2.09, 6.27, 24.83], [8.08, 4.14, 24.94], [4.17, 0.0, 7.25], [6.28, 2.09, 7.37], [4.18, 0.0, 9.32], [6.27, 8.36, 9.32], [4.18, 2.09, 9.32], [6.27, 2.09, 11.32], [4.18, 0.01, 11.47], [6.27, 2.09, 13.93], [4.18, 0.0, 14.07], [6.27, 2.09, 16.05], [4.18, 2.09, 16.05], [6.27, 0.0, 16.05], [4.18, 0.0, 18.03], [6.27, 2.09, 18.17], [4.16, 8.28, 20.67], [6.27, 2.09, 20.77], [4.19, 8.34, 22.74], [6.3, 8.33, 22.64], [4.15, 2.06, 22.64], [6.27, 2.09, 24.5], [4.46, 0.04, 24.94], [4.17, 4.19, 7.25], [6.28, 6.28, 7.37], [4.18, 4.18, 9.32], [6.27, 4.18, 9.32], [4.18, 6.27, 9.32], [6.27, 6.27, 11.32], [4.18, 4.19, 11.47], [6.27, 6.27, 13.93], [4.18, 4.18, 14.07], [6.27, 6.27, 16.05], [4.18, 6.27, 16.05], [6.27, 4.18, 16.05], [4.18, 4.18, 18.03], [6.27, 6.27, 18.17], [4.1, 4.2, 20.67], [6.27, 6.27, 20.78], [4.16, 4.17, 22.74], [6.24, 4.21, 22.64], [4.15, 6.25, 22.83], [6.27, 6.27, 24.75], [4.22, 3.9, 24.94], [4.6, 1.25, 37.63], [2.09, 2.09, 37.63], [3.76, 2.92, 35.74], [2.92, 0.42, 35.71], [4.6, 1.25, 33.71], [2.09, 2.09, 33.71], [3.79, 2.91, 31.66], [2.92, 0.41, 31.72], [4.61, 1.24, 29.65], [2.09, 2.09, 29.86], [4.23, 3.7, 26.95], [2.45, 0.75, 27.7], [6.27, 6.27, 37.63], [3.76, 7.11, 37.63], [5.43, 7.94, 35.74], [4.59, 5.43, 35.71], [6.27, 6.27, 33.71], [3.76, 7.11, 33.71], [5.44, 7.97, 31.66], [4.58, 5.43, 31.72], [6.27, 6.27, 29.86], [3.74, 7.18, 29.69], [4.66, 8.41, 26.95], [4.93, 5.91, 27.7], [1.25, 7.94, 37.63], [7.1, 0.42, 37.63], [0.41, 1.25, 35.74], [7.94, 7.11, 35.71], [1.25, 7.94, 33.71], [7.1, 0.42, 33.71], [0.39, 1.27, 31.66], [7.95, 7.11, 31.72], [1.18, 7.93, 29.69], [7.12, 0.43, 29.65], [-0.05, 0.48, 26.95], [7.61, 6.63, 27.7], [2.92, 4.6, 37.63], [0.41, 5.43, 37.63], [2.09, 6.27, 35.74], [1.25, 3.76, 35.71], [2.92, 4.6, 33.71], [0.41, 5.44, 33.71], [2.09, 6.27, 31.63], [1.25, 3.77, 31.72], [3.0, 4.62, 29.69], [0.43, 5.36, 29.69], [2.09, 6.27, 27.88], [1.73, 3.43, 27.7], [7.94, 2.92, 37.63], [5.43, 3.76, 37.63], [7.1, 4.6, 35.74], [6.27, 2.09, 35.71], [7.94, 2.93, 33.71], [5.43, 3.76, 33.71], [7.09, 4.57, 31.66], [6.27, 2.09, 31.69], [7.93, 2.94, 29.65], [5.42, 3.75, 29.65], [7.88, 4.13, 26.95], [6.27, 2.09, 27.61]], "largest_force_eV_per_A": 0.025}, "notes_on_the_results": {"warnings": ["The Fermi level has reached r²SCAN's own conduction band, whose carriers hold it back, so the barriers are less sure. The edges are read just behind the relaxed atoms.", "The joined cell has rearranged, moving an atom of Ta in TaIr₃ by 1.2 Å, and another search could end elsewhere."]}, "run_times": ["structure search with the learned potential PET-MAD and D3 (144 atoms): 426 s on 16 vCPUs (AMD EPYC).", "r²SCAN+rVV10 potentials and edges of a bulk crystal in our DFT code (7 atoms): 8 s on 16 vCPUs (AMD EPYC).", "HSE06 band edges of a bulk crystal in our DFT code (7 atoms): 9 s on 16 vCPUs (AMD EPYC).", "r²SCAN+rVV10 relaxation of a slab in our DFT code (144 atoms): 4,035 s on 16 vCPUs (AMD EPYC).", "r²SCAN+rVV10 single point of a slab in our DFT code (144 atoms): 1,806 s on 16 vCPUs (AMD EPYC).", "r²SCAN+rVV10 relaxation of a slab in our DFT code, 4 runs (60 to 144 atoms): 46 to 546 s each on 16 vCPUs (AMD EPYC).", "r²SCAN+rVV10 single point of a slab in our DFT code, 4 runs (60 to 144 atoms): 59 to 431 s each on 16 vCPUs (AMD EPYC)."]}